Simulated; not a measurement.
{"subject": "Segregation of Ni to the (11-24)[1-100] symmetric tilt boundary of Ru (hcp)", "series": ["Guests at the (11-24)[1-100] symmetric tilt boundary of Ru (hcp), in which the guest changes", "Ni at the grain boundaries of Ru (hcp), in which the boundary changes", "Ni at the (11-24)[1-100] symmetric tilt boundary of hcp metals, in which the host changes"], "method": "Plane-wave PAW r²SCAN, at a cutoff of 480 eV, with no spin–orbit coupling, zero-point energy or entropy. The periodic cell has 120 sites and one guest for every 0.65 nm² of the boundary, 8.3 Å from its images. Its size is fixed, and its second boundary, whose atoms are held, is 12.9 Å away. The learned potential PET-MAD proposed forms at the boundary from 20 starts. r²SCAN relaxed 6 of those forms, mostly the likeliest to be lowest. The perfect crystal, in a cell of 96 sites, was searched likewise. The starts had the guest both on sites and in holes, and an atom that it replaces goes to the perfect crystal. A guest beside a vacancy wasn't tried, and a large one may lie lower there. Relaxations ran to 0.015 eV/Å, looser than the program's default, on 6 k-points with a Gaussian smearing of 0.25 eV. Each energy is a single point on 34 k-points, at a smearing of 0.15 eV, with a search for lower electronic states, extrapolated to no smearing. In those the program solves a few k-points and interpolates to the rest, which isn't its default, and the search's trials take a coarser mesh. The other cells' meshes are about as dense. The other methods are such single points on r²SCAN's lowest structures, scaled to their own volume of Ru: PBEsol (360 eV, lengths × 0.9954) and RPBE (360 eV, lengths × 1.0116). Neighbours are an element's atoms up to 1.25 times as far as its nearest. A segregation energy is a form's energy less that of the guest's lowest form in the perfect crystal, so a negative one means that the boundary binds it. Whether the guest would dissolve or precipitate isn't tested.", "known_errors": "In our tests on 14 cases in metals, twice the area moved the lowest segregation energy by 0.04 eV on average (6% of the mean size, and at most 0.20 eV), and the change in the work of separation by 0.05 eV on average (5% of the mean size, and at most 0.39 eV). Harder searches on other potentials found a form over 0.05 eV lower, in the bulk or at the boundary, in none of 40 random cases, and on the faces in 1 of 40.", "lab_check": "This sort missed its lab check, of segregation energies in metals. Differences between guests' enthalpies in one metal were off by 0.43 eV, or 139% of their measured size. The median of three of our higher-energy boundaries stood for a polycrystal. Ours is the lowest site's energy at 0 K, while a measurement is made hot, and averages over many sites.", "clean_boundary": {"method": "r²SCAN", "crystal": "hcp", "disorientation_deg": 76.47, "energy_J_m2": 1.985, "excess_volume_A": 0.33, "work_of_separation_J_m2": 5.03, "roomiest_hole_radius_A": 2.19, "roomiest_hole_radius_in_the_bulk_A": 1.89, "repeat_in_coincidence_cells": 1, "found_by": "A search of 1,062 trials on interatomic potentials, ranked by the learned PET-MAD, varied the grains' slide, the boundary's number of atoms and its repeat, at the crystal's composition. r²SCAN relaxed the lowest candidates, and this is the lowest of those that ended soundly, or the simplest that ties with it."}, "in_the_perfect_crystal": [{"form": "in place of Ru", "r²SCAN": {"site_without_the_guest": {"neighbours": "12 Ru at a mean 2.67 Å", "Voronoi_volume_A3": 13.5}, "guest_to_neighbours_A": {"Ru": [2.63, 2.63, 2.63, 2.63, 2.63, 2.63, 2.69, 2.69, 2.69, 2.69, 2.69, 2.7]}, "guest_Voronoi_volume_A3": 13.3, "largest_move_of_the_host_A": 0.02, "guest_Bader_charge_e": 0.01, "guest_Hirshfeld_moment_muB": 0.0}, "PBEsol": {"guest_Hirshfeld_moment_muB": 0.0}, "RPBE": {"guest_Hirshfeld_moment_muB": 0.0}}], "at_the_boundary": [{"form": "in place of Ru, 1.2 Å from the plane", "such_places_per_nm2": 12.4, "r²SCAN": {"site_without_the_guest": {"neighbours": "10 Ru at a mean 2.63 Å", "Voronoi_volume_A3": 14.0}, "guest_to_neighbours_A": {"Ru": [2.31, 2.48, 2.51, 2.55, 2.57, 2.62, 2.63, 2.77, 2.79, 2.8]}, "guest_Voronoi_volume_A3": 13.6, "largest_move_of_the_host_A": 0.05, "guest_Bader_charge_e": -0.02, "guest_Hirshfeld_moment_muB": 0.0, "segregation_energy_eV": -0.37}, "PBEsol": {"guest_Hirshfeld_moment_muB": 0.0}, "RPBE": {"guest_Hirshfeld_moment_muB": 0.0}}, {"form": "in place of Ru, on the plane (the roomiest site)", "such_places_per_nm2": 6.2, "r²SCAN": {"site_without_the_guest": {"neighbours": "12 Ru at a mean 2.77 Å", "Voronoi_volume_A3": 15.5}, "guest_to_neighbours_A": {"Ru": [2.68, 2.68, 2.75, 2.75, 2.75, 2.76, 2.77, 2.77, 2.79, 2.79, 2.81, 2.81]}, "guest_Voronoi_volume_A3": 15.4, "largest_move_of_the_host_A": 0.03, "guest_Bader_charge_e": 0.02, "guest_Hirshfeld_moment_muB": 0.0, "segregation_energy_eV": -0.24}}, {"form": "in place of Ru, 3.6 Å from the plane (the tightest site)", "such_places_per_nm2": 12.4, "r²SCAN": {"site_without_the_guest": {"neighbours": "12 Ru at a mean 2.67 Å", "Voronoi_volume_A3": 13.4}, "guest_to_neighbours_A": {"Ru": [2.52, 2.56, 2.56, 2.62, 2.63, 2.65, 2.66, 2.68, 2.68, 2.7, 2.81, 2.82]}, "guest_Voronoi_volume_A3": 13.2, "largest_move_of_the_host_A": 0.07, "guest_Bader_charge_e": 0.02, "guest_Hirshfeld_moment_muB": 0.0, "segregation_energy_eV": -0.17}}, {"form": "interstitial, on the plane", "such_places_per_nm2": 6.2, "r²SCAN": {"nearest_site_of_the_clean_cell_A": 2.05, "guest_to_neighbours_A": {"Ru": [2.29, 2.29, 2.41, 2.41, 2.45, 2.45, 2.5, 2.54, 2.69]}, "guest_Voronoi_volume_A3": 11.4, "largest_move_of_the_host_A": 0.26, "guest_Bader_charge_e": -0.07, "guest_Hirshfeld_moment_muB": 0.0, "segregation_energy_eV": -0.12}}, {"form": "in place of Ru, 1.8 Å from the plane", "such_places_per_nm2": 12.4, "r²SCAN": {"site_without_the_guest": {"neighbours": "11 Ru at a mean 2.68 Å", "Voronoi_volume_A3": 14.6}, "guest_to_neighbours_A": {"Ru": [2.59, 2.6, 2.61, 2.63, 2.64, 2.65, 2.65, 2.7, 2.73, 2.73, 2.76]}, "guest_Voronoi_volume_A3": 14.3, "largest_move_of_the_host_A": 0.05, "guest_Bader_charge_e": 0.02, "guest_Hirshfeld_moment_muB": 0.0, "segregation_energy_eV": -0.09}}, {"form": "in place of Ru, 2.6 Å from the plane", "such_places_per_nm2": 12.4, "r²SCAN": {"site_without_the_guest": {"neighbours": "12 Ru at a mean 2.68 Å", "Voronoi_volume_A3": 13.6}, "guest_to_neighbours_A": {"Ru": [2.5, 2.53, 2.6, 2.64, 2.65, 2.65, 2.65, 2.67, 2.69, 2.76, 2.79, 2.79]}, "guest_Voronoi_volume_A3": 13.3, "largest_move_of_the_host_A": 0.08, "guest_Bader_charge_e": 0.0, "guest_Hirshfeld_moment_muB": 0.0, "segregation_energy_eV": -0.05}}], "lowest_form": {"segregation_energy_eV": {"r²SCAN": -0.37, "PBEsol": -0.41, "RPBE": -0.34}, "agreement": "The methods agree on the sign. In r²SCAN, PBEsol and RPBE the boundary binds the guest. They span 0.07 eV, or 17% of the largest."}, "cohesion": {"method": "The cell is parted at the weakest cut that was found for the clean boundary (others may be as weak) by 13 Å of vacuum, with a dipole correction, and relaxed. The change in the work of separation is the guest's energy on the faces less that in its lowest form at the boundary (Rice and Wang's measure), so a positive one strengthens it and a negative one embrittles it. This is ideal brittle parting, with no plasticity, and it matters only as far as the guest gathers there. r²SCAN relaxed 3 of the potential's forms on the faces. Some places that would also draw an added Ru atom out of the perfect crystal aren't counted for an added guest.", "lab_check": "This sort passed its lab check, of the sign of a guest's effect on cohesion in metals. Most of those measurements are loose, and the size of the change is unchecked.", "doubts": ["Some of these results are doubtful; see the notes after them."], "with_the_guest_in_its_lowest_form_on_or_just_under_either_face": {"form": "in place of Ru, in the outermost plane of a face", "r²SCAN": {"site_without_the_guest": {"neighbours": "6 Ru at a mean 2.61 Å"}, "guest_to_neighbours_A": {"Ru": [2.43, 2.48, 2.5, 2.6, 2.63, 2.72]}, "largest_move_of_the_host_A": 0.03, "guest_Bader_charge_e": 0.01, "guest_Hirshfeld_moment_muB": 0.3, "change_in_work_function_eV": 0.07, "segregation_energy_eV": -0.9}, "PBEsol": {"guest_Hirshfeld_moment_muB": 0.0}, "RPBE": {"guest_Hirshfeld_moment_muB": 0.0}, "change_in_work_of_separation_eV_per_guest": {"r²SCAN": -0.53, "PBEsol": -0.62, "RPBE": -0.62}, "at_this_coverage": {"r²SCAN": {"J_m2": -0.13, "percent_of_the_clean_work": -2.6}}, "agreement": "The methods agree on the sign. In r²SCAN, PBEsol and RPBE it lowers the work of separation of the boundary. They span 0.09 eV, or 15% of the largest."}, "with_the_guest_left_where_that_cut_finds_it": "the same form", "notes_on_the_results": {"doubts": ["In r²SCAN, on the faces, the cell without the guest is magnetic, which may be an artefact."]}}, "structure": {"about": "The lowest form at the boundary, relaxed in r²SCAN, in Å, from the guest outwards. The boundary is normal to z.", "cell": [[4.684, -6.886, 0.0], [4.684, 6.886, 0.0], [0.0, 0.0, 25.767]], "atoms": "Ni 0.00 0.00 0.00; Ru 0.01 0.02 2.31; Ru -0.79 0.27 -2.34; Ru 1.58 1.33 -1.42; Ru -0.01 -2.12 -1.43; Ru -2.30 -1.01 -0.57; Ru -0.77 2.43 -0.58; Ru 2.36 -1.01 -0.57; Ru -2.29 0.99 1.20; Ru -0.76 -2.41 1.20; Ru 2.32 1.00 1.20; Ru 1.58 -0.80 -3.12; Ru -3.07 1.33 -1.40; Ru 1.58 -3.43 0.03; Ru 1.57 3.45 0.03; Ru -2.30 -1.01 2.96; Ru -0.78 2.43 2.96; Ru 2.38 -1.01 2.96; Ru 0.02 2.64 -3.12; Ru 1.60 1.32 3.80; Ru -0.02 -2.11 3.80; Ru 1.57 -3.44 2.35; Ru -0.76 -1.85 -3.98; Ru 1.58 3.45 2.35; Ru -3.11 -0.80 -3.12; Ru 3.88 0.28 -2.35; Ru -0.79 -4.45 -0.56; Ru -2.29 -3.18 -2.35; Ru 2.40 -3.18 -2.35; Ru -0.77 4.44 1.20; Ru -0.79 0.26 4.72; Ru 0.02 0.52 -4.80; Ru -2.33 1.58 -3.98; Ru 2.35 1.59 -3.99; Ru -0.02 4.79 -1.41; Ru -3.08 1.33 3.81; Ru -4.66 0.02 2.35; Ru 0.02 -4.23 -3.11; Ru -0.78 -4.45 2.96; Ru 1.58 -0.80 5.52; Ru 1.57 -2.93 -4.80; Ru -0.02 4.77 3.80; Ru 0.02 2.65 5.52; Ru 3.88 0.27 4.75; Ru -2.32 -0.53 -5.67; Ru -2.29 -3.18 4.75; Ru 2.36 -0.53 -5.67; Ru 2.40 -3.18 4.75; Ru -3.10 -0.80 5.52; Ru -0.77 2.91 -5.67; Ru 1.57 3.96 -4.81; Ru -0.75 5.04 -3.98; Ru -0.75 -1.85 6.37; Ru 0.01 -1.60 -6.49; Ru 0.01 -6.86 0.04; Ru 1.58 1.84 -6.48; Ru -0.77 -3.97 -5.67; Ru 0.02 -4.24 5.52; Ru -2.33 1.59 6.37; Ru 2.35 1.59 6.38; Ru 0.02 0.52 7.19; Ru -3.10 1.84 -6.49; Ru -0.76 0.78 -7.34; Ru 1.58 -2.92 7.20; Ru 0.02 -6.37 -4.81; Ru -2.33 -2.66 -7.35; Ru -0.76 5.03 6.38; Ru 2.36 -2.66 -7.35; Ru 1.54 -0.28 -8.12; Ru 3.92 0.79 -7.34; Ru 0.01 5.28 -6.49; Ru 1.57 3.96 7.20; Ru -2.32 -0.53 8.07; Ru 2.36 -0.53 8.07; Ru -0.77 2.91 8.07; Ru -3.14 -0.28 -8.13; Ru 0.06 3.17 -8.12; Ru 0.05 -3.72 -8.12; Ru -0.77 -3.97 8.07; Ru 0.01 -1.60 8.89; Ru -0.73 -1.34 -9.07; Ru 1.59 1.84 8.89; Ru -3.10 1.84 8.89; Ru 2.33 2.11 -9.06; Ru -2.36 2.11 -9.06; Ru 0.02 -6.37 7.20; Ru -0.76 0.78 9.74; Ru 0.04 1.00 -9.91; Ru 1.56 -2.45 -9.91; Ru 0.01 5.29 8.89; Ru -2.33 -2.66 9.74; Ru 2.36 -2.66 9.74; Ru 3.92 0.78 9.74; Ru 1.54 -0.28 10.52; Ru -0.73 5.55 -9.07; Ru -2.32 -0.02 -10.52; Ru 2.36 -0.02 -10.52; Ru 1.56 4.44 -9.91; Ru -3.14 -0.28 10.52; Ru 0.06 3.16 10.52; Ru -0.76 3.42 -10.52; Ru -0.77 -3.46 -10.52; Ru 0.06 -3.72 10.52; Ru 0.04 -5.89 -9.91; Ru -0.73 -1.34 11.46; Ru 0.02 -1.01 -11.69; Ru 2.33 2.10 11.46; Ru -2.35 2.10 11.46; Ru 1.57 2.43 -11.69; Ru 0.04 1.00 12.30; Ru 1.57 -4.46 -11.69; Ru 1.56 -2.45 12.30; Ru -0.73 5.55 11.46; Ru -2.32 -0.02 -12.85; Ru 2.36 -0.02 -12.85; Ru 0.02 5.87 -11.69; Ru 1.56 4.44 12.30; Ru -0.76 3.42 -12.85; Ru -0.77 -3.46 -12.85; Ru 0.04 -5.89 12.30"}, "run_times": ["relaxations with the learned potential PET-MAD, which propose the guest's sites, 3 runs (96 to 120 atoms): 97 to 163 s each on 16 vCPUs (AMD EPYC, Intel Xeon).", "r²SCAN relaxation, 5 runs (96 to 120 atoms): 82 to 1,043 s each on 8 vCPUs (AMD EPYC, Intel Xeon).", "r²SCAN single point, with a search for lower electronic states, in the DFT code (96 atoms): 746 s on 8 vCPUs (AMD EPYC).", "r²SCAN single point, with a search for lower electronic states, in the DFT code, 5 runs (96 to 120 atoms): 28 to 163 s each on one H100.", "PBEsol stresses of the perfect crystal, for its lattice, in the DFT code (2 atoms): 13 s on 16 vCPUs (AMD EPYC).", "PBEsol single point, with a search for lower electronic states, in the DFT code, 2 runs (96 atoms): 368 to 406 s each on 8 vCPUs (AMD EPYC).", "RPBE stresses of the perfect crystal, for its lattice, in the DFT code (2 atoms): 13 s on 16 vCPUs (AMD EPYC).", "RPBE single point, with a search for lower electronic states, in the DFT code, 2 runs (96 atoms): 480 to 486 s each on 8 vCPUs (AMD EPYC).", "r²SCAN relaxation, 6 runs (120 to 121 atoms): 350 to 1,851 s each on 16 vCPUs (AMD EPYC, Intel Xeon, Intel Xeon 6975P-C).", "r²SCAN single point, with a search for lower electronic states, in the DFT code, 7 runs (120 to 121 atoms): 598 to 1,345 s each on 16 vCPUs (AMD EPYC, Intel Xeon, Intel Xeon 6975P-C).", "PBEsol single point, with a search for lower electronic states, in the DFT code, 4 runs (120 atoms): 21 to 41 s each on one H100.", "RPBE single point, with a search for lower electronic states, in the DFT code, 3 runs (120 atoms): 23 to 46 s each on one H100.", "r²SCAN relaxation, 8 runs (120 atoms): 24 to 60 s each on one H100.", "RPBE single point, with a search for lower electronic states, in the DFT code (120 atoms): 1,406 s on 16 vCPUs (AMD EPYC)."]}